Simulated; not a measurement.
{"film": "amorphous In–Zn oxide (In:Zn = 1:2)", "defect": "one added Cl", "series": "Added Cl atoms in amorphous In–Zn oxide (In:Zn = 1:2), from site to site", "method": "Plane-wave PAW DFT in our DFT code, at the one k-point (¼, ¼, ¼) and at the film's own fixed lattice. r²SCAN found the structures, with the middle of a smooth cutoff at 330 eV in the searches and then at 540 eV. HSE06, DD-PBE0 and HISS are single points at those structures, at 510 eV. DD-PBE0 has 1/ε∞ = 0.249 of exact exchange, by the film's calculated ε∞, and HISS is a double range-separated hybrid. An even number of electrons was relaxed without spin, and then tested for a lower magnetic state in r²SCAN, but not in the hybrids. \"HSE06, relaxed\" is no single point, but has each structure converged again in HSE06. At each charge DFT relaxed starting structures about the site. Where a first round of those gave a form of the wanted sort, with an even number of electrons, a learned potential proposed more. The lowest form of that sort was taken, which needn't be the lowest in the cell. Where hops were searched, it then settled, step by step, into any lower minimum that it reaches with its charge kept, either over less than 0.2 eV or, if that minimum is no hop away, by a way no higher than its lowest hop. The film wasn't annealed about it. Only the ion Cl⁻ was searched, between the film's atoms or in the place of an O that it pushes out. The first starts lay within about 3.5 Å of the chosen O, and were followed wherever they relaxed to. A hop moves the defect by over 1.5 Å, or changes which anions are bonded to each other. It keeps its charge all the way, and in r²SCAN has a barrier back of at least 0.15 eV. Ways on which the charge leaves for a band weren't aimed at, and don't count. A move of under 2.5 Å counts only if the ion both loses a metal and gains one. Changing places with an O was hardly searched. A hop may only cross the void that it's in, and leaving that can take several times as much, so the lowest doesn't show how mobile it is. A hop's barrier is r²SCAN's highest saddle over the start, with no zero-point energy or correction for images. Where it has several, those within 0.1 eV of that one were tested too, and some lower ones, as where its prefactor is large. Its rate adds the waiting time over any of them that lengthens the wait by a quarter or more in some method. An untested one may still be the slowest. A rate is along that one way, and counts no time in any minimum but the start. A hop's end may fall further. A single hop may be undone, so these aren't the activation energies of diffusion. Climbing-image nudged elastic bands (NEBs) ran towards the likeliest neighbouring minima. A saddle was sought at each hump, and any that converged was relaxed down both sides, until saddles, or NEBs with no hump, joined the two ends, or a few rounds had run. The lowest hops found are given, with each sort of end in turn. Rates are from harmonic transition-state theory with quantum modes and no thermal expansion, times Skodje and Truhlar's tunnelling factor for a parabolic barrier. A prefactor is one saddle's rate divided by exp(−barrier/kT), so it includes the zero-point energy, which the barrier leaves out. Every method's rate has r²SCAN's prefactor, in which any other mode within 15 cm⁻¹ of zero counts as 15. The modes are the whole cell's, at the lower cutoff. Structures and charges are r²SCAN's. A way that was still unjoined after a few rounds of NEBs was dropped, unless those put it under every joined hop, in which case more were run. In, Ga and Zn count as bonded to O, F or N within 2.65, 2.35 and 2.5 Å, and to Cl within 0.35 more. Two anions are bonded within 2.1 Å, or 2.3 with Cl. A metal's count of O leaves out an added O₂. Its bond to O is broken or made if it passes that length by 0.15 Å on both sides.", "film's_making": "The film is modelled by 7 cubic, periodic and stoichiometric cells of 156 atoms, with no surface and no hydrogen of their own. A learned potential cooled each from a melt, at 10 K/ps from 1,900 to 700 K, at no pressure. 1 more of this film's cells was dropped for beginning to crystallise. r²SCAN relaxed the cells to zero pressure, though a cube keeps a shear stress of about 1 GPa, and aged them: it put a vacancy (neutral, and +2) or a proton at each O, or a hydride beside each metal atom, relaxed, undid that and relaxed again, and kept any form that was over 0.04 eV lower with no O–O or metal–metal bond. A wider search can still find lower ones. A sputtered or ALD film isn't made so, and its structure may differ.", "known_errors": "At 14 sites of seven such defects in two compositions, r²SCAN's search was repeated with about twice the starts and paths. Two, of F and Cl in an O's place, found lower starts and hadn't ended. Of the others' 14 lowest barriers, eight stayed within 0.05 eV, and six fell, by 3 to 23%, so a lower hop is often missed. Converged again in cells four times as large, in r²SCAN at the lower cutoff, 13 barriers moved by 0.06 eV (root mean square; 4% of their mean), and one of them by about 20%. Another, which moves 26 atoms, didn't converge there. At the same structures, 94 r²SCAN barriers, none of them O₂'s, differed in VASP by 0.05 eV (root mean square; 4% of their mean), and the oxide ion's by 9%. Against the RPA at the same structures, 131 barriers of F, Cl, N₂ and the oxide ion differed by 8% in r²SCAN, 4% in HSE06, 5% in DD-PBE0 and 14% in HISS (root mean squares, over their mean of 1.3 eV). These defects' prefactors weren't tested, and nor was the harmonic approximation.", "lab_check": "We know of no measured barrier or rate that is surely this defect's, so these values are unchecked.", "cell": {"atoms": "In24 Zn48 O84", "side_Å": 12.53, "film's_density_g/cm³": 6.17}, "site": "cell 2, site 96, an O that was chosen at random, apart from its cell's others", "charges": [{"charge": "−1", "start": {"it_is": "a chloride ion", "its_anions": [{"atom": "Cl", "its_metals_(and_how_many_O_each_has)": "Zn at 2.26 Å (3 O), Zn at 2.63 Å (3 O), Zn at 2.83 Å (4 O), In at 2.87 Å (4 O)", "Bader_charge_e": -0.67}]}, "search": "21 relaxations at neighbouring places, 44 NEBs and 28 saddles, some of which may be the same", "hops": [{"hop": "Cl moves to another place", "its_move_Å": 3.96, "its_metals": {"kept": "In", "lost": "Zn3", "gained": "Zn2"}, "saddles_on_the_way": 1, "film's_change": {"furthest_move": "Cl by 3.96 Å", "move_over_0.5_Å": "1 Cl, 4 O, 1 In and 2 Zn", "bonds_broken": "2 In–O and 3 Zn–O", "bonds_made": "2 In–O and 5 Zn–O"}, "saddle": {"its_unstable_mode_moves_most": "Cl", "its_anions": [{"atom": "Cl", "its_metals_(and_how_many_O_each_has)": "Zn at 2.39 Å (4 O), In at 2.53 Å (4 O), Zn at 2.58 Å (4 O)", "Bader_charge_e": -0.68}], "atoms_within_3.5_Å_of_the_moving_Cl_xyz": "Cl 0.00 0.00 0.00; Zn -1.32 -1.73 -0.99; In 2.10 0.87 1.09; Zn -0.36 2.53 -0.36; O 0.64 2.25 1.45; O -2.78 -0.56 -0.23; O 0.48 -2.69 -1.02; O -1.27 1.92 -1.97; Zn -0.27 0.46 -3.02; Zn 1.66 -2.57 0.69; O 2.91 -0.99 0.74; Zn -0.88 1.81 2.59; O 1.50 -0.14 -3.02; O -1.71 -0.86 -2.80; O 0.73 -2.27 2.42; Zn -1.16 -2.29 2.24", "imaginary_wavenumber_cm⁻¹": 68}, "end": {"it_is": "a chloride ion", "its_anions": [{"atom": "Cl", "its_metals_(and_how_many_O_each_has)": "In at 2.58 Å (4 O), Zn at 2.65 Å (4 O), Zn at 2.77 Å (4 O)", "Bader_charge_e": -0.71}]}, "end_over_the_start_eV": {"r²SCAN": 0.09, "HSE06": 0.19, "DD-PBE0": 0.19, "HISS": 0.28, "HSE06, relaxed": 0.17}, "barrier_eV": {"r²SCAN": 1.16, "HSE06": 1.2, "DD-PBE0": 1.2, "HISS": 1.27, "HSE06, relaxed": 1.2}, "barrier's_range_across_methods": {"eV": 0.12, "percent_of_their_mean": 10}, "zero-point_change_eV": -0.03, "rates": {"100 °C": {"prefactor_THz": 52.0, "log10_of_the_rate_per_second": {"r²SCAN": -1.9, "HSE06": -2.5, "DD-PBE0": -2.5, "HISS": -3.5, "HSE06, relaxed": -2.5}, "range_in_decades": 1.6}, "250 °C": {"prefactor_THz": 50.0, "log10_of_the_rate_per_second": {"r²SCAN": 2.6, "HSE06": 2.1, "DD-PBE0": 2.1, "HISS": 1.4, "HSE06, relaxed": 2.2}, "range_in_decades": 1.1}, "400 °C": {"prefactor_THz": 49.0, "log10_of_the_rate_per_second": {"r²SCAN": 5.0, "HSE06": 4.7, "DD-PBE0": 4.7, "HISS": 4.2, "HSE06, relaxed": 4.7}, "range_in_decades": 0.9}}}, {"hop": "Cl moves to another place", "its_move_Å": 2.06, "its_metals": {"kept": "InZn2", "lost": "Zn", "gained": "Zn2"}, "saddles_on_the_way": 1, "film's_change": {"furthest_move": "Cl by 2.06 Å", "move_over_0.5_Å": "1 Cl, 7 O and 6 Zn", "bonds_broken": "8 Zn–O", "bonds_made": "2 In–O and 7 Zn–O"}, "saddle": {"its_unstable_mode_moves_most": "Cl", "its_anions": [{"atom": "Cl", "its_metals_(and_how_many_O_each_has)": "Zn at 2.33 Å (4 O), In at 2.48 Å (4 O), Zn at 2.58 Å (3 O)", "Bader_charge_e": -0.66}], "atoms_within_3.5_Å_of_the_moving_Cl_xyz": "Cl 0.00 0.00 0.00; Zn -1.60 -0.79 -1.49; In 1.60 1.83 -0.50; Zn -1.30 -1.34 1.79; O 0.42 -0.97 2.51; O -1.90 -2.18 0.15; O -0.17 -1.88 -2.25; O 0.19 2.89 0.57; O 3.05 0.36 0.05; O -2.99 0.34 -0.72; O 1.40 1.17 -2.51; Zn 2.75 -1.45 -0.31; Zn 1.37 -0.83 -2.82; Zn -1.05 2.51 1.99"}, "end": {"it_is": "a chloride ion", "its_anions": [{"atom": "Cl", "its_metals_(and_how_many_O_each_has)": "Zn at 2.39 Å (4 O), Zn at 2.45 Å (4 O), In at 2.58 Å (4 O), Zn at 2.81 Å (3 O), Zn at 2.83 Å (4 O)", "Bader_charge_e": -0.65}]}, "end_over_the_start_eV": {"r²SCAN": 1.19, "HSE06": 1.13, "DD-PBE0": 1.14, "HISS": 1.08, "HSE06, relaxed": 1.12}, "barrier_eV": {"r²SCAN": 1.42, "HSE06": 1.42, "DD-PBE0": 1.43, "HISS": 1.43, "HSE06, relaxed": 1.42}, "barrier's_range_across_methods": {"eV": 0.02, "percent_of_their_mean": 1}, "notes": ["It has no rates, as the start or the saddle has another imaginary mode, or the saddle none.", "Much of the cell rearranges on the way, so its barrier and prefactor may depend strongly on the cell's size."]}], "barriers_of_the_other_hops_that_were_found,_in_r²SCAN_at_the_lower_cutoff_eV": [1.56, 1.99, 2.59, 2.67]}], "note_on_the_runs": "A run of rough relaxations has up to four, with the time of all and the steps of the longest.", "run_times": ["rough r²SCAN relaxations of a search, in our DFT code, 6 runs (157 atoms): 148 to 1,720 s each on 4 vCPUs (AMD EPYC, Intel Xeon).", "rough r²SCAN bands, with their saddles and descents, in our DFT code, 44 runs (157 atoms): 190 to 5,931 s each on 4 vCPUs (AMD EPYC, Intel Xeon).", "r²SCAN saddle search and single point, in our DFT code, 2 runs (157 atoms): 175 to 227 s each on 8 vCPUs (AMD EPYC, Intel Xeon).", "single points in HSE06, DD-PBE0, HISS, with the search for lower states, in our DFT code, 4 runs (157 atoms): 40 to 47 s each on one H100.", "HSE06 saddle search and single point, in our DFT code, 2 runs (157 atoms): 27 to 30 s each on one H100.", "r²SCAN relaxation and single point, in our DFT code, 2 runs (157 atoms): 137 to 309 s each on 8 vCPUs (AMD EPYC, Intel Xeon).", "HSE06 relaxation and single point, in our DFT code, 2 runs (157 atoms): 24 to 25 s each on one H100.", "the whole cell's rough r²SCAN force constants, by finite differences, in our DFT code, 3 runs (157 atoms): 159 to 192 s each on one H100."]}